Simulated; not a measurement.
{"series": "Adsorption of the compounds MMe3 on hydroxylated α-Al₂O₃(1-102), with 4.1 terminal OH and 4.1 bridging OH per nm²", "what_changes": "the central atom M", "about": "These values are gathered from the members' own records, and the series may have further members that aren't given here. A pair of members is compared in the methods that have both. The methods disagree on it if two put it in opposite orders, each by more than any stated margin, and it's otherwise too close to tell if one is within that margin. Signs are counted likewise. A percentage is null where the mean size is within the margin. Agreement between methods doesn't show that they're right.", "quantities": [{"quantity": "adsorption energy, in eV", "methods_and_checks": ["Plane-wave PAW DFT, with one adsorbate in a periodic slab's cell. A learned potential proposed the poses, r²SCAN+rVV10 relaxed the best, and the other functionals took its lowest structure, which they relaxed again on metals and left as it was elsewhere, so another form may be lower in them. Each value is for the lowest structure found in which the adsorbate stays whole, counted from the clean slab and the free adsorbate, and is negative for binding. A member that reacted in every start, or in effect in its lowest structure, is missing. Reactions weren't searched for and no barrier was calculated, so a member with no remark on a lower product may be only metastable too. Members can also differ in their cell, as each one's coverage shows, and unlike surfaces in their slab's thickness and in how fully they're ended."], "members": [{"member": "AlMe3", "note": "0.8 per nm²; Al bonded to the surface's O at 1.90 Å; counted from a metastable form of the clean slab; counted from the monomer, though its vapour can be largely dimers; the search also met a lower product of a reaction, at -2.45 eV in r²SCAN+rVV10; its class is unchecked against measurements", "r²SCAN+rVV10": -1.87, "rev-vdW-DF2": -1.54, "RPBE-D3": -1.58, "HSE06-D3": -1.95, "ωB97M-V": -1.88}, {"member": "GaMe3", "note": "0.8 per nm²; Ga bonded to the surface's O at 2.06 Å; counted from a metastable form of the clean slab; its class is unchecked against measurements", "r²SCAN+rVV10": -1.32, "rev-vdW-DF2": -1.0, "RPBE-D3": -1.04, "HSE06-D3": -1.38, "ωB97M-V": -1.32}, {"member": "InMe3", "note": "0.8 per nm²; C bonded to the surface's Al at 2.06 Å; counted from a metastable form of the clean slab; its class is unchecked against measurements", "r²SCAN+rVV10": -1.38, "rev-vdW-DF2": -1.03, "RPBE-D3": -1.05, "HSE06-D3": -1.4, "ωB97M-V": -1.36}], "agreement": {"margin": 0.05, "all methods": {"on_each_member's_sign": {"agree": 3, "disagree": 0}, "on_each_pair's_order": {"agree": 2, "disagree": 0, "too_close_to_tell": 1}}, "rev-vdW-DF2 against r²SCAN+rVV10": {"on_each_member's_sign": {"agree": 3, "disagree": 0}, "on_each_pair's_order": {"agree": 2, "disagree": 0, "too_close_to_tell": 1}, "mean_difference": 0.333, "mean_absolute_difference_as_percent_of_the_mean_size": 21.9, "mean_absolute_difference_in_changes_between_members_as_percent_of_their_mean_size": 5.5}, "RPBE-D3 against r²SCAN+rVV10": {"on_each_member's_sign": {"agree": 3, "disagree": 0}, "on_each_pair's_order": {"agree": 2, "disagree": 0, "too_close_to_tell": 1}, "mean_difference": 0.3, "mean_absolute_difference_as_percent_of_the_mean_size": 19.7, "mean_absolute_difference_in_changes_between_members_as_percent_of_their_mean_size": 9.1}, "HSE06-D3 against r²SCAN+rVV10": {"on_each_member's_sign": {"agree": 3, "disagree": 0}, "on_each_pair's_order": {"agree": 2, "disagree": 0, "too_close_to_tell": 1}, "mean_difference": -0.0533, "mean_absolute_difference_as_percent_of_the_mean_size": 3.5, "mean_absolute_difference_in_changes_between_members_as_percent_of_their_mean_size": 10.9}, "ωB97M-V against r²SCAN+rVV10": {"on_each_member's_sign": {"agree": 3, "disagree": 0}, "on_each_pair's_order": {"agree": 2, "disagree": 0, "too_close_to_tell": 1}, "mean_difference": 0.00333, "mean_absolute_difference_as_percent_of_the_mean_size": 0.7, "mean_absolute_difference_in_changes_between_members_as_percent_of_their_mean_size": 5.5}}}]}